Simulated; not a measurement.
{"formula": "Li2SrCu2As2", "space_group": "R-3m", "property": "plasma frequency and Fermi velocity", "method": {"name": "r²SCAN", "program": "The DFT code and BoltzTraP2 26.3.1", "known_error": "In our tests on 28 metals, its plasma frequencies missed the measured ones by 13% in the median and were mostly too high, most of all in the magnets Fe and FeSn, at 1.7 and 2.6 times the measured."}, "notes": ["BoltzTraP2 interpolated the bands from 512 irreducible k-points. The sums over the Fermi surface are at 300 K, without spin–orbit coupling. The plasma frequency is Drude's, unscreened. All electrons are taken to have one mean free path λ, which isn't calculated. Correlations that make electrons heavier are left out."], "values": {"plasma_frequency_eV": 1.65, "rms_fermi_velocity_1e5_m_per_s": 4.18, "resistivity_times_mean_free_path_1e-16_ohm_m2": 81.0, "lowest_plasma_frequency_eV": 1.33, "highest_plasma_frequency_eV": 1.79, "resistivity_times_mean_free_path_along_best_axis_1e-16_ohm_m2": 72.7, "resistivity_times_mean_free_path_along_worst_axis_1e-16_ohm_m2": 105}, "structure": {"cell": {"a": 4.196, "c": 24.507}, "sites": [["Li", "6c", 0, 0, 0.1382], ["Sr", "3a", 0, 0, 0], ["Cu", "6c", 0, 0, 0.4279], ["As", "6c", 0, 0, 0.2461]], "relaxed_in": "r²SCAN", "starting_structure": "a guess, made by putting other elements into another crystal's structure, and relaxing or resizing it with learned potentials"}, "ground_state": {"method": "r²SCAN", "program": "dft", "energy_above_hull_meV_per_atom": 0, "magnetic_order": "none"}, "notes_on_the_results": {"notes": ["The plasma frequency is 1.79 eV in the ab plane and 1.33 along c, with a root mean square of 1.65. On their own k-mesh, these sums have 0.11 states per eV and atom at the Fermi level.", "The resistivity times λ is 72.7 × 10⁻¹⁶ Ω m² in the ab plane and 105 along c, with a harmonic mean of 81.0."]}, "run_times": {"this_property": ["r²SCAN single point with band energies, 2 runs (7 atoms, 432 k-points): 31 s (bands at 213 k-points) and 32 s (bands at 80 k-points) on 4 vCPUs (Intel Xeon).", "r²SCAN single point with band energies, 3 runs (7 atoms, 432 k-points): from 9 s (bands at 320 k-points) to 16 s (bands at 512 k-points) on 16 vCPUs (Intel Xeon), summing to 36 s.", "BoltzTraP2, band interpolation and Boltzmann transport, 3 runs (7 atoms, 5 bands): from 4 s (80 irreducible k-points) to 7 s (512 irreducible k-points) on 4 vCPUs (AMD EPYC), summing to 15 s.", "Together these used 15 vCPU-minutes."]}}